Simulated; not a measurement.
{"formula": "GaVS2", "space_group": "P-6m2", "property": "magnetic ground state among collinear orders", "method": {"name": "r²SCAN", "program": "dft", "known_error": "On metals of V to Ni other than oxides and halides in our tests, it told rightly whether a magnet has a net moment or is an antiferromagnet in 82 of 96, made strong magnets' net moments 14% too large on average, and gave moments to 13 of 22 that have no magnetic order. Its competing phases and elements may have used any of our builds. Put on one zero, their energies agreed within 0.13 meV per atom in nine of ten, but about one magnetic run in fifty ended in another state."}, "structure": {"cell": {"a": 3.141, "c": 8.096}, "sites": [["Ga", "1a", 0, 0, 0], ["V", "1d", "1/3", "2/3", 0.5], ["S", "2g", 0, 0, 0.32]], "relaxed_in": "r²SCAN", "starting_structure": "a guess, made by putting other elements into a structure that a learned potential had relaxed, and scaling its cell"}, "values": {"magnetic_order": "none", "kind_of_order_is_decided_in_this_method": true, "net_moment_μB_per_formula_unit": 0.0}, "ground_state": {"method": "r²SCAN", "program": "dft", "energy_above_hull_meV_per_atom": 264}, "notes_on_the_results": {"notes": ["No lower state came from starting with parallel or opposed spins."]}}